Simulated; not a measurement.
{"formula": "Y3Pt4Al4", "space_group": "Immm", "property": "plasma frequency and Fermi velocity", "method": {"name": "r²SCAN", "program": "The DFT code and BoltzTraP2 26.3.1", "known_error": "In our tests on 28 metals, its plasma frequencies missed the measured ones by 13% in the median and were mostly too high, most of all in the magnets Fe and FeSn, at 1.7 and 2.6 times the measured."}, "notes": ["BoltzTraP2 interpolated the bands from 1151 irreducible k-points. The sums over the Fermi surface are at 300 K, without spin–orbit coupling. The plasma frequency is Drude's, unscreened. All electrons are taken to have one mean free path λ, which isn't calculated. Correlations that make electrons heavier are left out."], "values": {"plasma_frequency_eV": 3.72, "rms_fermi_velocity_1e5_m_per_s": 4.05, "resistivity_times_mean_free_path_1e-16_ohm_m2": 16.3, "lowest_plasma_frequency_eV": 3.01, "highest_plasma_frequency_eV": 4.81, "resistivity_times_mean_free_path_along_best_axis_1e-16_ohm_m2": 10.3, "resistivity_times_mean_free_path_along_worst_axis_1e-16_ohm_m2": 22.8}, "structure": {"cell": {"a": 4.118, "b": 7.168, "c": 14.11}, "sites": [["Y", "2a", 0, 0, 0], ["Y", "4j", 0.5, 0, 0.3805], ["Pt", "4h", 0, 0.205, 0.5], ["Pt", "4i", 0, 0, 0.217], ["Al", "8l", 0, 0.3025, 0.3221]], "relaxed_in": "r²SCAN", "starting_structure": "a guess, made by putting other elements into a known structure and scaling its cell"}, "ground_state": {"method": "r²SCAN", "program": "dft", "energy_above_hull_meV_per_atom": 14, "magnetic_order": "none"}, "notes_on_the_results": {"notes": ["The plasma frequency is 4.81 eV along a, 3.06 along c and 3.01 along b, with a root mean square of 3.72. On their own k-mesh, these sums have 0.61 states per eV and atom at the Fermi level.", "The resistivity times λ is 10.3 × 10⁻¹⁶ Ω m² along a, 22.8 along c and 22.8 along b, with a harmonic mean of 16.3."]}, "run_times": {"this_property": ["r²SCAN single point with band energies, 7 runs (11 atoms, 240 k-points): from 9 s (bands at 77 k-points) to 23 s (bands at 1,151 k-points) on 16 vCPUs (AMD EPYC), summing to 1.8 min.", "BoltzTraP2, band interpolation and Boltzmann transport, 4 runs (11 atoms, 8 bands): from 3 s (77 irreducible k-points) to 11 s (1,151 irreducible k-points) on 4 vCPUs (AMD EPYC), summing to 25 s.", "Together these used 31 vCPU-minutes."]}}